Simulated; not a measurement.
{"property": "local vibrational modes of a defect", "host": "zinc-blende CdTe", "formula": "CdTe", "defect": "P on a site of Te paired with a vacancy of Te", "symbol": "P_Te–v_Te", "charge": "+1", "space_group_of_the_host": "F-43m", "series": ["Local modes of P on a site of Te paired with another defect, in zinc-blende CdTe", "Local modes of P_Te–v_Te in zinc-blende CdTe, by charge", "Local modes of P_Te–v_Te(+1) across hosts"], "method": "Every value is calculated by DFT, and not measured, in the plane-wave PAW program VASP 6.6.1, and is in the meta-GGA r²SCAN unless it's under another method's name. The cell has 64 sites, on the lattice of r²SCAN in our DFT code, with a shifted 2×2×2 k-mesh, a cutoff of 500 eV and the PAW files Cd_GW, P_GW and Te_GW. Its charge has a uniform background, and its forces no correction for that. Each run began with a rough one in PBEsol, from neutral atoms, whose mismatch in charge can set off a BRMIX warning there. The form and spin that it starts from were the lowest at this charge in HSE06, in a search of many sites, shapes and spins in our DFT code, on an earlier build, in which this charge is stable for some Fermi levels. That leaves out states whose carrier spreads into the host's bands. Such a search misses a lower form in about 4% of cases. r²SCAN relaxed that start, and moved the light atom (P#1) by ±0.02 Å along three axes. The other force constants began as the perfect supercell's in r²SCAN, with guessed springs for new bonds. Those that a local mode needs were then calculated, by further moves along it, until at least 95% of it lay along calculated moves. That analysis is by our own code. To compare methods, r²SCAN, the screened hybrid HSE06 and the GGAs PBEsol and RPBE were each set to relax the defect in a cell of 64 sites with one k-point, and to move it there along the highest of those modes, up to three (only the highest of a degenerate set), allowing for a small change in their shape. All keep that one lattice. Each method's own would change its values. There is no dispersion term, spin–orbit coupling, temperature or zero-point expansion of the lattice.", "lab_check": "For modes of heavier atoms, r²SCAN passed a check against 45 measured lines in semiconductors, with none in an oxide. It found no mode for one. Its harmonic values of the rest were 2.0% off on average and 9% at worst, and its changes between defects in one host were 8% off, with the right sign in 269 of the 270 that were over 3%. HSE06 was about 2% off, and PBEsol and RPBE 3 to 4% too low. Over both H and heavier atoms, 45 isotope shifts were 4.6% off. Most of the measured lines were read in abstracts, reviews and tables, and no mode in a gap of the host's bands was among them.", "known_error": "No larger cell was tried in this host. In silicon, a cell of this size with this k-mesh mostly gave wavenumbers up to 3% lower than one of 216 sites, and another structure for H beside Pt or Ag. Harder PAW files at 950 eV changed 115 defects' modes by 0.5% on average and 7% at most. Moving every atom changed three defects' by at most 0.2%. A mode near a band's edge can count as local in one cell and not in another, and one can be missed if it's weakly localised, above all in a gap, or if it lies mostly on a displaced neighbour. Under 1,000 cm⁻¹ HSE06's values, which come from its forces, are now and then rough. ", "definitions": "A local mode here lies outside the perfect crystal's phonon bands (over 1% above their top, or in a gap and 2.5% clear of them), and has at least 30% of its kinetic energy on the light atoms and their neighbours. The defect's other atoms may have modes of their own, which are given apart, and only where they were calculated and lie over 2% above the bands. The point group is that of the atoms within about 3 Å of the defect, to 0.05 Å. Modes that it makes degenerate are given as one, at their mean, since the cell's shape and its k-points can split them, and can lower the point group too. Wavenumbers are harmonic unless they're called anharmonic, and are for each element's commonest isotope. Whether a mode shows in infrared absorption or Raman scattering isn't calculated. A light atom's force constants and own wavenumbers are with every other atom held, along its three principal axes, and aren't lines of a spectrum. Its quartiles are those of the wavenumbers among which its kinetic energy along that axis is shared once all atoms move. Inside the host's bands these are rough, since they rest mostly on the perfect crystal's force constants, and are no sharp lines. A small v is a vacancy.", "structure_in_r²SCAN": {"shape": "One P lies on a 4-fold site of Te, with 4 Cd at 2.46 to 2.53 Å. A 4-fold site of Te is empty, 4.71 Å from the P.", "point_group": "Cs", "atoms_Å": {"P#1": "0.000 0.000 0.000", "Cd#2": "1.157 1.157 -1.833", "Cd#3": "1.483 -1.465 1.394", "Cd#4": "-1.465 1.483 1.394", "Cd#5": "-1.450 -1.450 -1.474", "Cd#6": "5.355 1.258 2.015", "Cd#7": "1.258 5.355 2.015", "Te#8": "3.311 0.070 -3.292", "Te#9": "0.070 3.311 -3.292"}, "largest_force_left_eV/Å": 0.007}, "electrons_in_r²SCAN": {"net_spin_μB": 0, "least_gap_within_one_spin_at_the_k_point_eV": 2.0, "energies_of_other_net_spins_above_it_unrelaxed_with_64_sites_and_one_k_point_eV": {"2 μB": 1.96}}, "top_of_the_host's_phonon_bands_in_r²SCAN": "158 cm⁻¹, from the force constants of a perfect cell of 216 sites. Those lack the long-range field of the longest longitudinal optical waves, which may lie higher, or in a gap. Without that field a gap among the optical bands can also close, and a mode in it then isn't listed.", "local_modes": [{"r²SCAN_wavenumber_cm⁻¹": 335, "degeneracy": 1, "lies": "111% above the host's phonon bands", "motion": "It mainly stretches Cd#2–P#1.", "shares_of_its_kinetic_energy": {"P#1": 0.87, "Cd#2": 0.09}, "moves_for_a_longest_of_1": {"P#1": "-0.22 -0.22 0.95", "Cd#2": "0.07 0.07 -0.13", "Cd#3": "-0.04 0.04 -0.04", "Cd#4": "0.04 -0.04 -0.04"}, "changes_of_bonds_with_those_moves": {"P#1–Cd#2": 1.08, "P#1–Cd#3": -0.6, "P#1–Cd#4": -0.59, "P#1–Cd#5": 0.34}, "direction_of_P#1's_move": "18° from a ⟨100⟩ direction", "by_method_with_64_sites_and_one_k_point_cm⁻¹": {"r²SCAN": 335, "HSE06": 337, "PBEsol": 323, "RPBE": 332}, "methods'_range_as_%_of_their_mean": 3.9}, {"r²SCAN_wavenumber_cm⁻¹": 313, "degeneracy": 1, "lies": "98% above the host's phonon bands", "shares_of_its_kinetic_energy": {"P#1": 0.88, "Cd#3": 0.06, "Cd#4": 0.06}, "moves_for_a_longest_of_1": {"P#1": "0.71 -0.71 0.00", "Cd#3": "-0.08 0.08 -0.07", "Cd#4": "-0.08 0.08 0.07"}, "changes_of_bonds_with_those_moves": {"P#1–Cd#3": -0.96, "P#1–Cd#4": 0.97}, "direction_of_P#1's_move": "0° from a ⟨110⟩ direction", "by_method_with_64_sites_and_one_k_point_cm⁻¹": {"r²SCAN": 312, "HSE06": 315, "PBEsol": 300, "RPBE": 313}, "methods'_range_as_%_of_their_mean": 4.8}, {"r²SCAN_wavenumber_cm⁻¹": 279, "degeneracy": 1, "lies": "76% above the host's phonon bands", "motion": "It mainly stretches Cd#5–P#1.", "shares_of_its_kinetic_energy": {"P#1": 0.85, "Cd#5": 0.11, "Cd#2": 0.03}, "moves_for_a_longest_of_1": {"P#1": "0.67 0.67 0.33", "Cd#2": "-0.06 -0.06 0.07", "Cd#5": "-0.11 -0.11 -0.10"}, "changes_of_bonds_with_those_moves": {"P#1–Cd#2": -0.49, "P#1–Cd#3": -0.23, "P#1–Cd#4": -0.23, "P#1–Cd#5": 1.14}, "direction_of_P#1's_move": "16° from a ⟨111⟩ direction", "by_method_with_64_sites_and_one_k_point_cm⁻¹": {"r²SCAN": 278, "HSE06": 281, "PBEsol": 271, "RPBE": 279}, "methods'_range_as_%_of_their_mean": 3.6}, {"r²SCAN_wavenumber_cm⁻¹": 163, "degeneracy": 1, "lies": "3% above the host's phonon bands, but so near them that the longest longitudinal optical waves, which the cell lacks, may reach it", "motion": "It's mostly a motion of other atoms, with under a tenth of its kinetic energy on P#1.", "shares_of_its_kinetic_energy": {"Cd#2": 0.14, "Cd#3": 0.1, "Cd#4": 0.1, "Cd#5": 0.08, "Te#9": 0.07, "Te#8": 0.07}, "moves_for_a_longest_of_1": {"P#1": "0.20 0.20 -0.19", "Cd#2": "0.41 0.41 -0.81", "Cd#3": "0.48 -0.52 0.46", "Cd#4": "-0.52 0.48 0.46", "Cd#5": "-0.44 -0.44 -0.40", "Cd#6": "-0.23 0.05 0.28", "Cd#7": "0.05 -0.23 0.28", "Te#8": "-0.55 0.00 0.37", "Te#9": "0.00 -0.55 0.37"}, "changes_of_bonds_with_those_moves": {"P#1–Cd#2": 0.66, "P#1–Cd#3": 0.94, "P#1–Cd#4": 0.94, "P#1–Cd#5": 0.86}}], "modes_above_the_bands_on_the_defect's_other_atoms": [{"r²SCAN_wavenumber_cm⁻¹": 171, "atom_with_the_largest_share": "Cd (20%), 5.9 Å from the nearest light atom, with Te at 2.75 Å, Te at 2.76 Å and Te at 2.77 Å"}], "light_atoms_in_r²SCAN": [{"atom": "P#1", "neighbours_Å": {"Cd#2": 2.458, "Cd#3": 2.507, "Cd#4": 2.508, "Cd#5": 2.525}, "principal_axes": [{"axis": "-0.20 -0.20 0.96", "force_constant_eV/Å²": 11.3, "own_wavenumber_cm⁻¹": 314, "quartiles_cm⁻¹": [330, 330, 330]}, {"axis": "-0.71 0.71 0.00", "force_constant_eV/Å²": 9.91, "own_wavenumber_cm⁻¹": 295, "quartiles_cm⁻¹": [310, 310, 310]}, {"axis": "0.68 0.68 0.29", "force_constant_eV/Å²": 7.58, "own_wavenumber_cm⁻¹": 258, "quartiles_cm⁻¹": [280, 280, 280]}]}], "bonds_by_method_with_64_sites_and_one_k_point_Å": {"mean from P#1 to Cd#2, Cd#3, Cd#4 and Cd#5": {"r²SCAN": 2.5, "HSE06": 2.504, "PBEsol": 2.504, "RPBE": 2.504}}, "host_crystal": {"primitive_cell_Å": ["3.2787 -3.2787 0.0000", "-3.2787 0.0000 -3.2787", "3.2787 3.2787 0.0000"], "supercell_matrices": {"64 sites": [[-2, -4, -2], [-2, 0, 2], [-2, 0, -2]]}}, "run_times": ["r²SCAN relaxation, force constants and local modes, in VASP, in the small cell, on a 2×2×2 k-mesh (63 atoms): 5,486 s on 32 vCPUs (AMD EPYC).", "r²SCAN relaxation and displacements, in VASP, in the small cell (63 atoms): 791 s on 32 vCPUs (Intel Xeon).", "HSE06 relaxation and displacements, in VASP, in the small cell (63 atoms): 3,976 s on 32 vCPUs (AMD EPYC).", "PBEsol relaxation and displacements, in VASP, in the small cell (63 atoms): 456 s on 32 vCPUs (AMD EPYC).", "RPBE relaxation and displacements, in VASP, in the small cell (63 atoms): 403 s on 32 vCPUs (Intel Xeon).", "r²SCAN single point at another spin, in VASP, in the small cell (63 atoms): 150 s on 32 vCPUs (Intel Xeon)."]}